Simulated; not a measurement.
{"property": "ideal shear strength", "host": "BN", "host_structure": "wurtzite", "load": "shear on (0 0 0 1) along [1 -1 0 0]", "series": ["Ideal strengths of wurtzite BN", "The ideal strength of wurtzite crystals in shear on (0 0 0 1) along [1 -1 0 0]"], "definition": "The crystal's (0 0 0 1) planes, whose normal is z, are sheared evenly towards [1 -1 0 0], which is x, with its atoms and the other five stresses relaxed. The ideal strength is the first peak of the true stress against the engineering strain, along a path that keeps the cell's periodicity and the symmetry that the load leaves. It is an upper bound for a crystal with no defects, and real ones usually fail far below it.", "method": "r²SCAN, PBEsol and RPBE each relaxed the crystal and followed its own path, in VASP 6.6.1 (a patched build), in a cell of 4 atoms with 5,184 k-points and Gaussian smearing of 0.1 eV. All values are from plane waves to 600 eV and the PAW datasets B_GW and N_GW_new. Stresses were corrected for the basis's Pulay stress. An optimiser of ours relaxed whatever the load's symmetry leaves free, until what was left should change the stress by about 1% or 0.02 GPa, though a point, even the peak, can be some 6% high where the crystal is about to give way. The highest point was then nudged, within that symmetry, and relaxed again more tightly. A fall of under 2% or 0.03 GPa isn't counted as a peak. The peak is the highest calculated point, so its strain can be off by half a step, and its stress can be about 2% low. HSE06 is a single point at r²SCAN's peak, on 375 k-points. Its stress is the slope of its energy along that path, with r²SCAN's change to the finer mesh added, so it only estimates its own peak. The runs had no spin. r²SCAN's path was tested near its highest stress, and further back if it was unstable there. The test took the phonons by finite displacements (Phonopy), at the 8 wavevectors of a supercell of 32 atoms with 108 k-points, and long waves in every direction from the elastic constants under that stress. It misses instabilities at other wavevectors, and any that has healed by that strain. Wavevectors are in the conventional cell's reciprocal vectors. Gaps are those on the k-mesh. There is no spin–orbit coupling, zero-point motion or temperature.", "known_errors": "On the cases calculated so far, the main method missed its check against published measurements, most of them taken from abstracts or at second hand: a crystal's lowest limit in shear differed from the stress at an indenter's first pop-in by 38% (1.9 GPa) at the median of 22 crystals, and was the higher in 12, and the order was right in 83% of the pairs whose measurements differ by over 30%. In a sample of cases, a finer k-mesh with less smearing moved most peaks by under 1%, but several metals' by up to 7%. Where a curve pauses, the mesh can also decide whether that pause counts as the first peak, and so change the value severalfold. Single points in a second code, our DFT code, on the same structures gave most peak stresses within 2%, and all over 1 GPa within 6%. Where PBEsol's peak was estimated in the same way as HSE06's, as a test, it missed that functional's own by 1% at the median, but by over 10% in a few cases.", "peak_stress_GPa": {"r2SCAN": 74.2, "PBEsol": 71.3, "RPBE": 67.5, "HSE06": 78.2}, "agreement": "The methods span 10.7 GPa, or 15% of their mean size.", "strain_at_the_peak_percent": {"r2SCAN": 31.5, "PBEsol": 29.8, "RPBE": 28.0}, "how_the_path_ends": {"r2SCAN and RPBE": "The stress passes through a smooth peak.", "PBEsol": "The stress falls steeply or the crystal gives way between the peak and a strain of 30.6%."}, "earlier_instability": "In r²SCAN the path becomes unstable at about 27.6% strain and 72.3 GPa, which is 97% of its highest stress, by a long elastic wave that runs along about (-0.9, 0, 0.3) in x, y and z and moves the atoms along (-0.5, 0, -0.9). Beyond that the crystal would leave this path. It may fail there, or turn into a less symmetric form that carries more, which wasn't followed.", "peak_stress_over_modulus_under_this_load_r2SCAN": 0.212, "unstrained_crystal": {"space_group": "P6_3mc (186)", "conventional_cell_to_which_the_indices_refer": {"r2SCAN": {"a_ang": 2.544, "c_ang": 4.209, "gamma": 120.0}, "PBEsol": {"a_ang": 2.542, "c_ang": 4.204, "gamma": 120.0}, "RPBE": {"a_ang": 2.568, "c_ang": 4.245, "gamma": 120.0}}, "modulus_under_this_load_from_the_elastic_constants_r2SCAN_GPa": 350, "the_same_from_a_parabola_through_the_path's_first_three_points_r2SCAN_GPa": 350, "structure_r2SCAN": {"cell_ang": [[2.203, 1.272, 0.0], [-2.203, 1.272, 0.0], [0.0, 0.0, 4.209]], "atoms_ang": ["B -0.734 1.272 0.005", "B 0.734 1.272 2.109", "N -0.734 1.272 1.582", "N 0.734 1.272 3.686"]}}, "path_r2SCAN": {"columns": ["strain_percent", "stress_GPa", "energy_meV_per_atom", "volume_change_percent", "strain_along_z_percent", "the_B–N_bond_that_stretches_most_ang", "gap_eV"], "rows": ["0.0 | 0.0 | 0.0 | 0.0 | 0.0 | 1.561 | 5.72", "1.4 | 4.89 | 1.3 | 0.0 | 0.0 | 1.567 | 5.71", "3.5 | 12.2 | 7.9 | 0.0 | 0.0 | 1.576 | 5.66", "7.0 | 24.1 | 31.3 | 0.1 | 0.1 | 1.593 | 5.54", "10.5 | 35.4 | 69.8 | 0.2 | 0.3 | 1.612 | 5.42", "14.0 | 45.8 | 122.5 | 0.4 | 0.5 | 1.633 | 5.22", "17.5 | 55.0 | 188.2 | 0.6 | 0.7 | 1.656 | 4.7", "21.0 | 62.7 | 265.0 | 0.9 | 1.1 | 1.681 | 4.24", "24.5 | 68.7 | 350.8 | 1.2 | 1.4 | 1.709 | 3.79", "28.0 | 72.8 | 442.5 | 1.6 | 1.9 | 1.742 | 3.42", "31.5 | 74.2 | 536.0 | 2.3 | 2.4 | 1.782 | 3.11", "32.4 | 74.1 | 559.1 | 2.5 | 2.6 | 1.792 | 3.02"]}, "tests_of_stability_r2SCAN": {"columns": ["strain_percent", "lowest_phonon", "stiffness_of_the_softest_long_wave_GPa"], "rows": ["17.5 | 8.12 THz at q = (0, 0, 0.5) | 240.5", "24.5 | 6.12 THz at q = (0, 0, 0.5) | 126.9", "28.0 | 4.63 THz at q = (0, 0, 0.5) | -15.8"]}, "path_PBEsol_strain_percent_and_stress_GPa": "0.0 0.0; 1.4 4.66; 3.5 11.6; 7.0 23.0; 10.5 33.8; 14.0 43.8; 17.5 52.8; 21.0 60.3; 24.5 66.4; 28.0 70.5; 29.8 71.3", "path_RPBE_strain_percent_and_stress_GPa": "0.0 0.0; 1.4 4.53; 3.5 11.3; 7.0 22.3; 10.5 32.7; 14.0 42.4; 17.5 51.0; 21.0 58.2; 24.5 63.7; 28.0 67.5; 28.9 67.4", "at_the_highest_stress_r2SCAN": {"space_group": "Cm (8)", "stresses_xx_yy_zz_yz_xz_xy_GPa_tension_positive": [-0.12, 0.13, -0.12, 0.0, 74.2, 0.0], "bonds_in_the_cell_with_their_lengths_unstrained_and_here_ang": ["1 B–N: 1.56 to 1.78", "1 B–N: 1.58 to 1.73", "1 B–N: 1.58 to 1.67", "2 B–N: 1.56 to 1.60", "1 B–N: 1.56 to 1.49", "2 B–N: 1.56 to 1.48"], "structure": {"cell_ang": [[2.18, 1.284, 0.0], [-2.18, 1.284, 0.0], [1.326, 0.0, 4.312]], "atoms_ang": ["B -0.723 1.284 -0.002", "B 1.374 1.284 2.165", "N -0.322 1.284 1.619", "N 1.996 1.284 3.780"]}}, "gaps_there_on_HSE06's_mesh_eV": {"HSE06": 4.04, "r2SCAN": 3.27}, "run_times": ["r²SCAN relaxation of the crystal, in VASP (4 atoms): 133 s on 16 vCPUs (AMD EPYC).", "r²SCAN relaxations along the path, in VASP, 2 runs (4 atoms): 944 to 1,227 s each on 16 vCPUs (AMD EPYC).", "HSE06 single point at the peak, in VASP (4 atoms): 396 s on 32 vCPUs (Intel Xeon).", "r²SCAN single point at the peak, in VASP (4 atoms): 13 s on 16 vCPUs (Intel Xeon).", "r²SCAN phonons and stiffness of the unstrained crystal, in VASP (32 atoms): 1,025 s on 32 vCPUs (Intel Xeon).", "r²SCAN phonons and stiffness of the strained crystal, in VASP, 3 runs (32 atoms): 1,329 to 1,795 s each on 32 vCPUs (AMD EPYC, Intel Xeon).", "PBEsol relaxation of the crystal, in VASP (4 atoms): 25 s on 16 vCPUs (AMD EPYC).", "PBEsol relaxations along the path, in VASP (4 atoms): 787 s on 16 vCPUs (AMD EPYC).", "RPBE relaxation of the crystal, in VASP (4 atoms): 20 s on 16 vCPUs (AMD EPYC).", "RPBE relaxations along the path, in VASP, 3 runs (4 atoms): 180 to 1,314 s each on 16 vCPUs (AMD EPYC, Intel Xeon)."]}